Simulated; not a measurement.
{"material": "Fm-3m HgF₂(100) on I4/mmm SrO₂(001)", "family": "junctions of semiconductors and insulators", "design": {"substrate": "SrO2", "film": "HgF2", "fit": 1}, "method": "Our DFT code. r²SCAN+rVV10 with PAW at 480 eV and a dipole correction, on two stoichiometric slabs that meet at one interface, in vacuum. A metal's slab is about 12 Å thick, and another's about 18 to 22 Å, or less in the densest crystals. The learned potential PET-MAD, with D3, thins the strained film, relaxes each slab's far face, and searches the placings of a few stored endings. It moves a magnetic metal, and some other magnets, only as a whole, and those thin as a usual metal does. For up to three pairs of endings, DFT then relaxes up to 6 Å on each side of the interface, with the rest of the film rigid, and the same atoms of each slab alone. The values are those of the pair with the highest work of separation less the cost of its two cuts, which is the potential's less what the bare slabs gain in DFT. Band edges are the unstrained bulk crystals' in HSE06, plus spin–orbit shifts from r²SCAN in VASP where an element is as heavy as Cu (in a magnet, only with Se, Br, Te or I). They are lined up by the atoms' potentials in each slab's middle, and followed to the interface along any field there. Where a metal's carriers enter r²SCAN's own bands, they are read just behind the relaxed atoms. The crystals were relaxed once beforehand in VASP's r²SCAN+rVV10, and PET-MAD ranked their faces.", "check_against_measurements": {"summary": "The valence offsets were compared with published measurements on 103 pairs, whatever face was measured, and the conduction offsets on 40, many of them derived from measured gaps. They were 0.91 and 0.93 eV off (root mean square). Half of the valence offsets were within 0.38 eV, but 19 missed by over 1 eV, and the worst by 3.9 eV. Sorted afterwards, those with a face that is said to be made neutral by a partly filled plane, or with a warning of a field, did no better than predicting no change, and those with a gap of over 6 eV were about 1.2 eV off. The work and the dipole are unchecked. About a fifth of the library was added after this comparison: most of its magnets, ordered alloys and semimetals, every crystal of over 24 atoms, and those with Pr, Nd or a noble gas.", "properties": {"valence offset": {"bar": "missed, with a mean error in a change of 0.92 eV, against a bar of 0.35 and 1.76 for predicting no change", "least_change_taken_as_resolved": "0.95 eV"}, "conduction offset": {"bar": "missed, with a mean error in a change of 0.70 eV, against a bar of 0.35 and 1.42 for predicting no change", "least_change_taken_as_resolved": "0.95 eV"}}}, "known_limit": "Our DFT code often warns that a k-mesh, which is shifted off Γ, lacks the crystal's symmetry. For 107 bulk crystals with that warning, the HSE06 gaps were within 0.1 eV of VASP's. Its effect on the slabs is untested.", "no_result": "In the learned potential PET-MAD the two crystals' atoms mix at once, so the search found no abrupt interface.", "run_times": ["HSE06 band edges of a bulk crystal in our DFT code, 2 runs (3 atoms): 7 to 8 s each on 16 vCPUs (AMD EPYC, Intel Xeon).", "r²SCAN+rVV10 potentials and edges of a bulk crystal in our DFT code, 2 runs (3 atoms): 5 to 7 s each on 16 vCPUs (AMD EPYC, Intel Xeon)."]}